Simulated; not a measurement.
{"series": "The (221)[1-10] symmetric tilt boundary in C11b crystals", "what_changes": "the crystal", "about": "These values are gathered from the members' own records, and the series may have further members that aren't given here. A pair of members is compared in the methods that have both. The methods disagree on it if two put it in opposite orders, each by more than any stated margin, and it's otherwise too close to tell if one is within that margin. Signs are counted likewise. A percentage is null where the mean size is within the margin. Agreement between methods doesn't show that they're right.", "quantities": [{"quantity": "the boundary's energy, in J/m²", "methods_and_checks": ["DFT at 0 K in the DFT code, on the lowest form that a search with potentials found, but for any that was set aside. r²SCAN relaxed it, and PBEsol and RPBE are single points, scaled to their own bulk volumes. The boundary has the crystal's own composition. The parted faces keep the boundary's repeat, with no larger reconstruction, and may keep part of the boundary. A larger repeat or a further search may find a weaker cut. Our energies of conducting compounds' boundaries have no lab check, as we found no usable measurement."], "members": [{"member": "MoSi2", "r²SCAN": 1.814, "PBEsol": 1.768, "RPBE": 1.602}, {"member": "WSi2", "r²SCAN": 1.884, "PBEsol": 1.818, "RPBE": 1.646}], "agreement": {"margin": 0.02, "all methods": {"on_each_member's_sign": {"agree": 2, "disagree": 0}, "on_each_pair's_order": {"agree": 1, "disagree": 0}}, "PBEsol against r²SCAN": {"on_each_member's_sign": {"agree": 2, "disagree": 0}, "on_each_pair's_order": {"agree": 1, "disagree": 0}, "mean_difference": -0.056, "mean_absolute_difference_as_percent_of_the_mean_size": 3.0, "mean_absolute_difference_in_changes_between_members_as_percent_of_their_mean_size": 28.6}, "RPBE against r²SCAN": {"on_each_member's_sign": {"agree": 2, "disagree": 0}, "on_each_pair's_order": {"agree": 1, "disagree": 0}, "mean_difference": -0.225, "mean_absolute_difference_as_percent_of_the_mean_size": 12.2, "mean_absolute_difference_in_changes_between_members_as_percent_of_their_mean_size": 37.1}}}, {"quantity": "the work of separation, in J/m²", "methods_and_checks": ["DFT at 0 K in the DFT code, on the lowest form that a search with potentials found, but for any that was set aside. r²SCAN relaxed it, and PBEsol and RPBE are single points, scaled to their own bulk volumes. The boundary has the crystal's own composition. The parted faces keep the boundary's repeat, with no larger reconstruction, and may keep part of the boundary. A larger repeat or a further search may find a weaker cut. Our energies of conducting compounds' boundaries have no lab check, as we found no usable measurement."], "members": [{"member": "MoSi2", "r²SCAN": 3.06, "PBEsol": 3.44, "RPBE": 2.67}, {"member": "WSi2", "r²SCAN": 3.3, "PBEsol": 3.64, "RPBE": 2.87}], "agreement": {"margin": 0.04, "all methods": {"on_each_member's_sign": {"agree": 2, "disagree": 0}, "on_each_pair's_order": {"agree": 1, "disagree": 0}}, "PBEsol against r²SCAN": {"on_each_member's_sign": {"agree": 2, "disagree": 0}, "on_each_pair's_order": {"agree": 1, "disagree": 0}, "mean_difference": 0.36, "mean_absolute_difference_as_percent_of_the_mean_size": 11.3, "mean_absolute_difference_in_changes_between_members_as_percent_of_their_mean_size": 16.7}, "RPBE against r²SCAN": {"on_each_member's_sign": {"agree": 2, "disagree": 0}, "on_each_pair's_order": {"agree": 1, "disagree": 0}, "mean_difference": -0.41, "mean_absolute_difference_as_percent_of_the_mean_size": 12.9, "mean_absolute_difference_in_changes_between_members_as_percent_of_their_mean_size": 16.7}}}, {"quantity": "the excess volume, in Å³/Å²", "methods_and_checks": ["DFT at 0 K in the DFT code, on the lowest form that a search with potentials found, but for any that was set aside. r²SCAN relaxed it, and PBEsol and RPBE are single points, scaled to their own bulk volumes. The boundary has the crystal's own composition. The parted faces keep the boundary's repeat, with no larger reconstruction, and may keep part of the boundary. A larger repeat or a further search may find a weaker cut. Our energies of conducting compounds' boundaries have no lab check, as we found no usable measurement."], "members": [{"member": "MoSi2", "r²SCAN": 0.19}, {"member": "WSi2", "r²SCAN": 0.21}]}]}